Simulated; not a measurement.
{"formula": "Y2Sc3S7", "space_group": "C2/m", "property": "plasma frequency and Fermi velocity", "method": {"name": "r²SCAN", "program": "The DFT code and BoltzTraP2 26.3.1", "known_error": "In our tests on 28 metals, its plasma frequencies missed the measured ones by 13% in the median and were mostly too high, most of all in the magnets Fe and FeSn, at 1.7 and 2.6 times the measured."}, "notes": ["BoltzTraP2 interpolated the bands from 659 irreducible k-points. The sums over the Fermi surface are at 300 K, without spin–orbit coupling. The plasma frequency is Drude's, unscreened. All electrons are taken to have one mean free path λ, which isn't calculated. Correlations that make electrons heavier are left out."], "structure": {"cell": {"a": 12.186, "b": 3.699, "c": 11.249, "beta": 104.61}, "sites": [["Y", "4i", 0.3025, 0, 0.1942], ["Sc", "2a", 0, 0, 0], ["Sc", "4i", 0.1112, 0, 0.4263], ["S", "2d", 0, 0.5, 0.5], ["S", "4i", 0.0292, 0, 0.7839], ["S", "4i", 0.2616, 0, 0.6394], ["S", "4i", 0.3463, 0, 0.9508]], "relaxed_in": "r²SCAN", "starting_structure": "a guess, made by putting other elements into another crystal's structure, and relaxing or resizing it with learned potentials"}, "values": {"plasma_frequency_eV": 2.07, "rms_fermi_velocity_1e5_m_per_s": 5.25, "resistivity_times_mean_free_path_1e-16_ohm_m2": 61.3, "lowest_plasma_frequency_eV": 0.74, "highest_plasma_frequency_eV": 3.19, "resistivity_times_mean_free_path_along_best_axis_1e-16_ohm_m2": 26.7, "resistivity_times_mean_free_path_along_worst_axis_1e-16_ohm_m2": 438}, "ground_state": {"method": "r²SCAN", "program": "dft", "energy_above_hull_meV_per_atom": 0, "magnetic_order": "none"}, "notes_on_the_results": {"notes": ["The plasma frequency is 3.19 eV along b, 1.46 at 5° from a and 0.74 at 5° from the normal to the ab plane, with a root mean square of 2.07. On their own k-mesh, these sums have 0.12 states per eV and atom at the Fermi level.", "The resistivity times λ is 26.7 × 10⁻¹⁶ Ω m² along b, 108 at 3° from a and 438 at 3° from the normal to the ab plane, with a harmonic mean of 61.3."]}, "run_times": {"this_property": ["r²SCAN single point with band energies, 5 runs (12 atoms, 225 k-points): from 10 s (bands at 111 k-points) to 22 s (bands at 659 k-points) on 16 vCPUs (AMD EPYC), summing to 87 s.", "BoltzTraP2, band interpolation and Boltzmann transport, 3 runs (12 atoms, 3 bands): from 2 s (111 irreducible k-points) to 3 s (659 irreducible k-points) on 4 vCPUs (AMD EPYC), summing to 7 s.", "Together these used 24 vCPU-minutes."]}}